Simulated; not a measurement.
{"formula": "TaNb12Pt3", "space_group": "Pmmm", "property": "Bader charges", "method": {"name": "r²SCAN, with Bader's analysis of the density", "program": "our DFT code", "known_error": "In our tests on over 100 crystals, our DFT code's and VASP's mean charges of an element differed by 0.01 e in the median, and by about 0.3 e at most, in perchlorates, where our DFT code's match a calculation with all the electrons."}, "notes": ["Sites are numbered by element in the order of the structure's list, and are given only where an element's atoms differ by 0.05 e or more.", "A Bader charge is not an oxidation state: in a salt it's usually smaller, and in an alloy it also counts how the atoms share the space.", "Our own script averages the atoms' charges, and gives any maximum of the density on a bond between two like atoms of a non-metal or metalloid to those atoms.", "Electrons between the atoms, as in an electride, count as an atom's unless the density has a maximum there.", "The values leave out spin–orbit coupling."], "values": {"mean_charges_e": {"Ta": -0.49, "Nb": 0.57, "Pt": -2.12}, "charges_of_unlike_sites_e": {"Nb1": 0.42, "Nb2": 0.73, "Nb3": 0.48, "Nb4": 0.68, "Nb5": 0.56}, "mean_basin_volumes_Å3": {"Ta": 19.9, "Nb": 15.8, "Pt": 23.7}}, "structure": {"cell": {"a": 5.19, "b": 5.201, "c": 10.416}, "sites": [["Ta", "1a", 0, 0, 0], ["Nb", "2k", 0.2497, 0.5, 0], ["Nb", "2l", 0.2503, 0.5, 0.5], ["Nb", "2s", 0.5, 0, 0.1297], ["Nb", "2s", 0.5, 0, 0.3788], ["Nb", "4u", 0, 0.2491, 0.2504], ["Pt", "1c", 0, 0, 0.5], ["Pt", "2t", 0.5, 0.5, 0.2529]], "relaxed_in": "r²SCAN", "starting_structure": "a guess, made by putting other elements into another crystal's structure, and relaxing or resizing it with learned potentials"}, "ground_state": {"method": "r²SCAN", "program": "our DFT code", "energy_above_hull_meV_per_atom": 7, "magnetic_order": "none"}, "run_times": {"this_property": ["Our DFT code, r²SCAN single point with Bader charges (16 atoms, 320 k-points): 38 s on 16 vCPUs (AMD EPYC)."]}}